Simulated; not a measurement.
{"formula": "Y3Ni2In4", "space_group": "P-6", "property": "orbital make-up of the electronic states", "method": {"name": "r²SCAN, with Löwdin's projections of the states", "program": "our DFT code", "known_error": "In our tests on 61 crystals, our DFT code and VASP agreed within 0.05 eV on a centre and 1 point on a share nine times in ten, but another choice of orbitals often changes a share by 10 to 60% of itself, and typically moves a centre by 0.1 eV, or by 0.3 for an early metal's d and 0.7 for a metal's p."}, "notes": ["Our DFT code projects the states on free atoms' orbitals, made orthogonal by Löwdin's method, and our own script averages over energy, so counts and shares are approximate.", "A shell's centre is the mean energy of the middle 80% of its filled states, over all its element's atoms, and its marks are the means around their 10% and 90% points. Its count includes its share of the bonds, so a formally empty shell has one too.", "Energies are from the Fermi level, and states are counted down to −12 eV, or −17 for Y 4d, In 5s and In 5p. A shell may have gaps between its marks, so its centre is a mean and needn't be a level. Weight in a distant band can pull a mark far out, and the centre too.", "Densities of states are of both spins, and are converged to about 5%, except beside narrow peaks and in dips. Those at the Fermi level are averaged over about 0.1 eV, so beside a steep edge they take in its tail.", "The rest of the states lies in shells that aren't named, such as most elements' outer s, or in no orbital, as between the atoms. Most metals' empty p shells aren't projected on, so their neighbours' counts and shares take in part of that weight.", "The d shell of Y is wide enough to take in part of the neighbours' states, so its weight in the filled states and at the Fermi level can be too high.", "These states are calculated without spin–orbit coupling, which would split In 5p."], "values": {"filled_shells": {"Y 4d": {"electrons_per_atom": 2.1, "centre_eV": -2.1, "lower_mark_eV": -5.6, "upper_mark_eV": -0.4}, "Ni 3d": {"electrons_per_atom": 8.9, "centre_eV": -1.76, "lower_mark_eV": -2.5, "upper_mark_eV": -1.0}, "In 5s": {"electrons_per_atom": 1.1, "centre_eV": -5.95, "lower_mark_eV": -8.1, "upper_mark_eV": -2.6}, "In 5p": {"electrons_per_atom": 2.3, "centre_eV": -2.58, "lower_mark_eV": -6.2, "upper_mark_eV": -0.6}}, "states_at_the_fermi_level_per_eV_per_atom": 0.34, "mean_states_per_eV_per_atom_in_ranges_from_the_fermi_level": {"−1.5 to 0 eV": 0.79, "−0.3 to 0 eV": 0.42, "0 to 0.3 eV": 0.29, "0 to 1.5 eV": 0.52}, "shares_at_the_fermi_level_percent": {"Y 4d": 44, "In 5p": 28, "Ni 3d": 15, "In 5s": 2, "the rest": 9}, "states_at_the_fermi_level_per_eV_per_atom_of_its_element": {"Y 4d": 0.45, "Ni 3d": 0.23, "In 5s": 0.017, "In 5p": 0.22}}, "structure": {"cell": {"a": 7.72, "c": 3.771}, "sites": [["Y", "3j", 0.0329, 0.4191, 0], ["Ni", "1a", 0, 0, 0], ["Ni", "1d", "1/3", "2/3", 0.5], ["In", "1f", "2/3", "1/3", 0.5], ["In", "3k", 0.0017, 0.7537, 0.5]], "relaxed_in": "r²SCAN", "starting_structure": "a guess, made by putting other elements into another crystal's structure, and relaxing or resizing it with learned potentials"}, "ground_state": {"method": "r²SCAN", "program": "our DFT code", "energy_above_hull_meV_per_atom": 0, "magnetic_order": "none"}, "notes_on_the_results": {"notes": ["Within 1.5 eV of the Fermi level the density of states, per eV and atom and averaged over about 0.1 eV, is highest (1.82) at the lower end of that range. Within 1.5 eV of the Fermi level it is lowest (0.27) at +0.20 eV."]}, "run_times": {"this_property": ["Our DFT code, r²SCAN single point with density of states (9 atoms, 360 k-points, 1,700-point k-mesh for the density of states): 32 s on 16 vCPUs (AMD EPYC)."]}}